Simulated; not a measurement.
{"series": "Wet etching by F⁻, with no further water molecules: M(OH)₂ with two M′H₃ groups, one of which leaves", "what_changes": "the elements M and M′", "about": "These values are gathered from the members' own records, and the series may have further members that aren't given here. A pair of members is compared in the methods that have both. The methods disagree on it if two put it in opposite orders, each by more than any stated margin, and it's otherwise too close to tell if one is within that margin. Signs are counted likewise. A percentage is null where the mean size is within the margin. Agreement between methods doesn't show that they're right.", "quantities": [{"quantity": "the free-energy barrier at 25 °C, in kJ/mol, as the largest rise from the separate reactants, their complex or an intermediate", "methods_and_checks": ["Each cluster is a free molecule, whose name gives the bond that breaks after a dash, or as atoms 1 and 2 of its SMILES, and one step's rate isn't a film's etch rate. The functionals' values are def2-TZVPD single points by PySCF 2.15.1, in SMD water unless another continuum is named, on B3LYP-D4's structures, which a learned potential proposed, and with B3LYP-D4's vibrations. Any CCSD(T) is Psi4 1.11's DLPNO, with MP2's correction to the basis limit and ωB97M-V's solvation. The separate reactants are the cluster alone, and the etchant with its waters, each at 1 mol/L but for water, which is pure. Every method's barrier is along the path whose top is the lowest found by ωB97M-V, though it may start from a minimum beside that path, and every method's highest free energy is on that same path, which needn't be the lowest by the other methods. These calculations missed their check against measurements. ωB97M-V's barriers are 13 kJ/mol (17%) off on average for molecules in water, and order 49 of 53 clearly different pairs rightly, but its differences are about as far off as the measured ones are large. Against films' etch rates it's 27 kJ/mol (30%) off for Si, Ge and their compounds, and 44 (54%) too low for metals' oxides. It orders only 24 of 35 clear pairs of films rightly, and wrongly makes nitride faster than silica in dilute HF, and Ge slower than Si in H₂O₂.", "The continuum alone hydrates a small ion too weakly, so with few waters the separate reactants lie too high, by tens of kJ/mol where there are none, and the levels above them are too low. The barrier can still be much higher, with so little water to carry a proton or hydrate the group that leaves."], "members": [{"member": "Si(SiH₃)(OH)₂–SiH₃", "note": "Associative.", "ωB97M-V": 14.4, "PBE0-D3(BJ)": 25.5, "r²SCAN-D4": 21.7, "LC-ωPBE-D3(BJ)": 21.8, "CCSD(T)": 19.5, "ωB97M-V in C-PCM": 14.4}, {"member": "Si(GeH₃)(OH)₂–GeH₃", "note": "Associative.", "ωB97M-V": 17.5, "PBE0-D3(BJ)": 27.9, "r²SCAN-D4": 23.9, "LC-ωPBE-D3(BJ)": 24.6, "CCSD(T)": 21.9, "ωB97M-V in C-PCM": 18.0}, {"member": "Ge(SiH₃)(OH)₂–SiH₃", "note": "Associative.", "ωB97M-V": 82.6, "PBE0-D3(BJ)": 73.7, "r²SCAN-D4": 74.4, "LC-ωPBE-D3(BJ)": 86.3, "CCSD(T)": 77.4, "ωB97M-V in C-PCM": 82.0}, {"member": "Ge(GeH₃)(OH)₂–GeH₃", "note": "Associative.", "ωB97M-V": 71.8, "PBE0-D3(BJ)": 68.9, "r²SCAN-D4": 57.1, "LC-ωPBE-D3(BJ)": 79.4, "ωB97M-V in C-PCM": 73.6}], "agreement": {"margin": 4.0, "all methods": {"on_each_member's_sign": {"agree": 4, "disagree": 0}, "on_each_pair's_order": {"agree": 5, "disagree": 0, "too_close_to_tell": 1}}, "PBE0-D3(BJ) against ωB97M-V": {"on_each_member's_sign": {"agree": 4, "disagree": 0}, "on_each_pair's_order": {"agree": 5, "disagree": 0, "too_close_to_tell": 1}, "mean_difference": 2.43, "mean_absolute_difference_as_percent_of_the_mean_size": 17.9, "mean_absolute_difference_in_changes_between_members_as_percent_of_their_mean_size": 28.3}, "r²SCAN-D4 against ωB97M-V": {"on_each_member's_sign": {"agree": 4, "disagree": 0}, "on_each_pair's_order": {"agree": 5, "disagree": 0, "too_close_to_tell": 1}, "mean_difference": -2.3, "mean_absolute_difference_as_percent_of_the_mean_size": 19.6, "mean_absolute_difference_in_changes_between_members_as_percent_of_their_mean_size": 31.1}, "LC-ωPBE-D3(BJ) against ωB97M-V": {"on_each_member's_sign": {"agree": 4, "disagree": 0}, "on_each_pair's_order": {"agree": 5, "disagree": 0, "too_close_to_tell": 1}, "mean_difference": 6.45, "mean_absolute_difference_as_percent_of_the_mean_size": 13.8, "mean_absolute_difference_in_changes_between_members_as_percent_of_their_mean_size": 4.6}, "ωB97M-V in C-PCM against ωB97M-V": {"on_each_member's_sign": {"agree": 4, "disagree": 0}, "on_each_pair's_order": {"agree": 5, "disagree": 0, "too_close_to_tell": 1}, "mean_difference": 0.425, "mean_absolute_difference_as_percent_of_the_mean_size": 1.6, "mean_absolute_difference_in_changes_between_members_as_percent_of_their_mean_size": 3.0}, "CCSD(T) against ωB97M-V": {"on_each_member's_sign": {"agree": 3, "disagree": 0}, "on_each_pair's_order": {"agree": 2, "disagree": 0, "too_close_to_tell": 1}, "mean_difference": 1.43, "mean_absolute_difference_as_percent_of_the_mean_size": 12.8, "mean_absolute_difference_in_changes_between_members_as_percent_of_their_mean_size": 15.1}}}, {"quantity": "the path's highest free energy above the separate reactants at 25 °C, in kJ/mol", "methods_and_checks": ["Each cluster is a free molecule, whose name gives the bond that breaks after a dash, or as atoms 1 and 2 of its SMILES, and one step's rate isn't a film's etch rate. The functionals' values are def2-TZVPD single points by PySCF 2.15.1, in SMD water unless another continuum is named, on B3LYP-D4's structures, which a learned potential proposed, and with B3LYP-D4's vibrations. Any CCSD(T) is Psi4 1.11's DLPNO, with MP2's correction to the basis limit and ωB97M-V's solvation. The separate reactants are the cluster alone, and the etchant with its waters, each at 1 mol/L but for water, which is pure. Every method's barrier is along the path whose top is the lowest found by ωB97M-V, though it may start from a minimum beside that path, and every method's highest free energy is on that same path, which needn't be the lowest by the other methods. These calculations missed their check against measurements. ωB97M-V's barriers are 13 kJ/mol (17%) off on average for molecules in water, and order 49 of 53 clearly different pairs rightly, but its differences are about as far off as the measured ones are large. Against films' etch rates it's 27 kJ/mol (30%) off for Si, Ge and their compounds, and 44 (54%) too low for metals' oxides. It orders only 24 of 35 clear pairs of films rightly, and wrongly makes nitride faster than silica in dilute HF, and Ge slower than Si in H₂O₂.", "The continuum alone hydrates a small ion too weakly, so with few waters the separate reactants lie too high, by tens of kJ/mol where there are none, and the levels above them are too low. The barrier can still be much higher, with so little water to carry a proton or hydrate the group that leaves."], "members": [{"member": "Si(SiH₃)(OH)₂–SiH₃", "ωB97M-V": -24.4, "PBE0-D3(BJ)": -19.3, "r²SCAN-D4": -30.5, "LC-ωPBE-D3(BJ)": -14.8, "CCSD(T)": -20.8, "ωB97M-V in C-PCM": -24.3}, {"member": "Si(GeH₃)(OH)₂–GeH₃", "ωB97M-V": -20.7, "PBE0-D3(BJ)": -16.2, "r²SCAN-D4": -27.7, "LC-ωPBE-D3(BJ)": -11.1, "CCSD(T)": -18.7, "ωB97M-V in C-PCM": -24.4}, {"member": "Ge(SiH₃)(OH)₂–SiH₃", "ωB97M-V": 50.3, "PBE0-D3(BJ)": 46.5, "r²SCAN-D4": 34.8, "LC-ωPBE-D3(BJ)": 64.5, "CCSD(T)": 52.7, "ωB97M-V in C-PCM": 51.0}, {"member": "Ge(GeH₃)(OH)₂–GeH₃", "ωB97M-V": 46.4, "PBE0-D3(BJ)": 42.9, "r²SCAN-D4": 22.7, "LC-ωPBE-D3(BJ)": 59.1, "ωB97M-V in C-PCM": 41.5}], "agreement": {"margin": 4.0, "all methods": {"on_each_member's_sign": {"agree": 4, "disagree": 0}, "on_each_pair's_order": {"agree": 4, "disagree": 0, "too_close_to_tell": 2}}, "PBE0-D3(BJ) against ωB97M-V": {"on_each_member's_sign": {"agree": 4, "disagree": 0}, "on_each_pair's_order": {"agree": 4, "disagree": 0, "too_close_to_tell": 2}, "mean_difference": 0.575, "mean_absolute_difference_as_percent_of_the_mean_size": 11.9, "mean_absolute_difference_in_changes_between_members_as_percent_of_their_mean_size": 11.9}, "r²SCAN-D4 against ωB97M-V": {"on_each_member's_sign": {"agree": 4, "disagree": 0}, "on_each_pair's_order": {"agree": 4, "disagree": 0, "too_close_to_tell": 2}, "mean_difference": -13.1, "mean_absolute_difference_as_percent_of_the_mean_size": 36.9, "mean_absolute_difference_in_changes_between_members_as_percent_of_their_mean_size": 21.1}, "LC-ωPBE-D3(BJ) against ωB97M-V": {"on_each_member's_sign": {"agree": 4, "disagree": 0}, "on_each_pair's_order": {"agree": 4, "disagree": 0, "too_close_to_tell": 2}, "mean_difference": 11.5, "mean_absolute_difference_as_percent_of_the_mean_size": 32.5, "mean_absolute_difference_in_changes_between_members_as_percent_of_their_mean_size": 5.8}, "ωB97M-V in C-PCM against ωB97M-V": {"on_each_member's_sign": {"agree": 4, "disagree": 0}, "on_each_pair's_order": {"agree": 4, "disagree": 0, "too_close_to_tell": 2}, "mean_difference": -1.95, "mean_absolute_difference_as_percent_of_the_mean_size": 6.6, "mean_absolute_difference_in_changes_between_members_as_percent_of_their_mean_size": 7.1}, "CCSD(T) against ωB97M-V": {"on_each_member's_sign": {"agree": 3, "disagree": 0}, "on_each_pair's_order": {"agree": 2, "disagree": 0, "too_close_to_tell": 1}, "mean_difference": 2.67, "mean_absolute_difference_as_percent_of_the_mean_size": 8.4, "mean_absolute_difference_in_changes_between_members_as_percent_of_their_mean_size": 2.1}}}]}